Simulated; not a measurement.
{"formula": "LaNi10Si2", "space_group": "Immm", "property": "magnetic ground state among collinear orders", "method": {"name": "r²SCAN", "program": "dft", "known_error": "On metals of V to Ni other than oxides and halides in our tests, it told rightly whether a magnet has a net moment or is an antiferromagnet in 82 of 96, made strong magnets' net moments 14% too large on average, and gave moments to 13 of 22 that have no magnetic order. Its competing phases and elements may have used any of our builds. Put on one zero, their energies agreed within 0.13 meV per atom in nine of ten, but about one magnetic run in fifty ended in another state."}, "notes": ["The moments are spins alone, and a site's is that within a sphere whose radius is about 0.4 of its atom's shortest bond.", "A label such as Ni1 counts that element's sites, in the structure's order.", "Moments that are too large can reverse the polarisation's sign, as they do in iron.", "In our tests r²SCAN made most magnetic metals' net moments too large, a few by over half. A weak moment can be several times too large, and even a large one may not be real."], "caution": "Some of these results are doubtful; see the notes after them.", "values": {"magnetic_order": "ferromagnetic", "kind_of_order_is_decided_in_this_method": false, "net_moment_μB_per_formula_unit": 1.46, "magnetisation_T": 0.11, "site_moments_μB": {"Ni1": 0.13, "Ni2": 0.11, "Ni3": 0.2, "Ni4": 0.21}, "spin_polarisation_at_fermi_level_percent": -37, "list_of_orders": [{"order": "parallel spins", "energy_meV_per_magnetic_atom": 0}, {"order": "spins opposed in all of the Ni1–Ni1 pairs at 2.43 Å", "energy_meV_per_magnetic_atom": 1.1}, {"order": "no moments", "energy_meV_per_magnetic_atom": 2.2}]}, "structure": {"cell": {"a": 4.708, "b": 7.994, "c": 8.383}, "sites": [["La", "2a", 0, 0, 0], ["Ni", "4g", 0, 0.3482, 0], ["Ni", "4h", 0, 0.2864, 0.5], ["Ni", "4i", 0, 0, 0.358], ["Ni", "8k", 0.25, 0.25, 0.25], ["Si", "4j", 0.5, 0, 0.2588]], "relaxed_in": "r²SCAN", "starting_structure": "a guess, made by putting other elements into a known structure and scaling its cell"}, "ground_state": {"method": "r²SCAN", "program": "dft", "energy_above_hull_meV_per_atom": 82}, "notes_on_the_results": {"notes": ["By their coarse meshes of k-points, the list's energies can be several meV off.", "The polarisation is averaged over about 0.1 eV, and is negative since it favours the minority spin.", "Another structure of this formula, one built by analogy with a form of TbNi₁₀Si₂, in space group P4/nmm, lies 40 meV per atom below the crystal.", "The magnetic order is undecided, since the lowest states are too close to rank with confidence. One of them has opposed spins and no net moment, and the values are for another. DFT often gives a metal weak moments that the real one lacks, so this one's may not be real.", "This is the lowest state found from 18 collinear starts. The list's distances and energies, per Ni, are from rougher runs with fewer k-points, on the structure relaxed from parallel spins. With the two compared states relaxed and with the full k-points, the best other state lies 0.8 meV per Ni higher."]}}